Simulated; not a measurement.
{"property": "local vibrational modes of a defect", "host": "zinc-blende GaAs", "formula": "GaAs", "defect": "an interstitial C", "symbol": "C_i", "charge": "+1", "space_group_of_the_host": "F-43m", "series": ["Local modes of an interstitial atom in zinc-blende GaAs", "Local modes of C_i in zinc-blende GaAs, by charge", "Local modes of C_i(+1) across hosts"], "method": "Every value is calculated by DFT, and not measured, in the plane-wave PAW program VASP 6.6.1, and is in the meta-GGA r²SCAN unless it's under another method's name. The cell has 64 sites, on the lattice of r²SCAN in our DFT code, with a shifted 2×2×2 k-mesh, a cutoff of 500 eV and the PAW files As_GW, C_GW_new and Ga_d_GW. Its charge has a uniform background, and its forces no correction for that. Each run began with a rough one in PBEsol, from neutral atoms, whose mismatch in charge can set off a BRMIX warning there. The form and spin that it starts from were the lowest at this charge in HSE06, in a search of many sites, shapes and spins in our DFT code, in which this charge is stable for some Fermi levels. That leaves out states whose carrier spreads into the host's bands. Such a search misses a lower form in about 4% of cases. r²SCAN relaxed that start, and moved the light atom (C#1) by ±0.02 Å along three axes. The other force constants began as the perfect supercell's in r²SCAN, with guessed springs for new bonds. Those that a local mode needs were then calculated, by further moves along it, until at least 95% of it lay along calculated moves. That analysis is by our own code. To compare methods, r²SCAN, the screened hybrid HSE06 and the GGAs PBEsol and RPBE were each set to relax the defect in a cell of 64 sites with one k-point, and to move it there along the highest of those modes, up to three (only the highest of a degenerate set), allowing for a small change in their shape. All keep that one lattice. Each method's own would change its values. There is no dispersion term, spin–orbit coupling, temperature or zero-point expansion of the lattice.", "lab_check": "For modes of heavier atoms, r²SCAN passed a check against 45 measured lines in semiconductors, with none in an oxide. It found no mode for one. Its harmonic values of the rest were 2.0% off on average and 9% at worst, and its changes between defects in one host were 8% off, with the right sign in 269 of the 270 that were over 3%. HSE06 was about 2% off, and PBEsol and RPBE 3 to 4% too low. Over both H and heavier atoms, 45 isotope shifts were 4.6% off. Most of the measured lines were read in abstracts, reviews and tables, and no mode in a gap of the host's bands was among them.", "known_error": "No larger cell was tried in this host. In silicon, a cell of this size with this k-mesh mostly gave wavenumbers up to 3% lower than one of 216 sites, and another structure for H beside Pt or Ag. Harder PAW files at 950 eV changed 115 defects' modes by 0.5% on average and 7% at most. Moving every atom changed three defects' by at most 0.2%. A mode near a band's edge can count as local in one cell and not in another, and one can be missed if it's weakly localised, above all in a gap, or if it lies mostly on a displaced neighbour. Under 1,000 cm⁻¹ HSE06's values, which come from its forces, are now and then rough. ", "definitions": "A local mode here lies outside the perfect crystal's phonon bands (over 1% above their top, or in a gap and 2.5% clear of them), and has at least 30% of its kinetic energy on the light atoms and their neighbours. The defect's other atoms may have modes of their own, which are given apart, and only where they were calculated and lie over 2% above the bands. The point group is that of the atoms within about 3 Å of the defect, to 0.05 Å. Modes that it makes degenerate are given as one, at their mean, since the cell's shape and its k-points can split them, and can lower the point group too. Wavenumbers are harmonic unless they're called anharmonic, and are for each element's commonest isotope. Whether a mode shows in infrared absorption or Raman scattering isn't calculated. A light atom's force constants and own wavenumbers are with every other atom held, along its three principal axes, and aren't lines of a spectrum. Its quartiles are those of the wavenumbers among which its kinetic energy along that axis is shared once all atoms move. Inside the host's bands these are rough, since they rest mostly on the perfect crystal's force constants, and are no sharp lines. A small v is a vacancy.", "structure_in_r²SCAN": {"shape": "One C lies between the sites, with 1 Ga at 1.89 Å and 2 As at 1.92 Å.", "point_group": "C2v", "atoms_Å": {"C#1": "0.000 0.000 0.000", "Ga#2": "-1.886 0.002 0.002", "As#3": "0.652 -1.276 -1.278", "As#4": "0.651 1.278 1.276"}, "largest_force_left_eV/Å": 0.008}, "electrons_in_r²SCAN": {"net_spin_μB": 1, "moments_in_the_atoms'_spheres_μB": {"C#1": 0.42}, "least_gap_within_one_spin_at_the_k_point_eV": 1.27, "energies_of_other_net_spins_above_it_unrelaxed_with_64_sites_and_one_k_point_eV": {"3 μB": 1.46}}, "top_of_the_host's_phonon_bands_in_r²SCAN": "285 cm⁻¹, from the force constants of a perfect cell of 216 sites. Those lack the long-range field of the longest longitudinal optical waves, which may lie higher, or in a gap. Without that field a gap among the optical bands can also close, and a mode in it then isn't listed.", "local_modes": [{"r²SCAN_wavenumber_cm⁻¹": 759, "degeneracy": 1, "lies": "166% above the host's phonon bands", "motion": "It mainly stretches Ga#2–C#1.", "shares_of_its_kinetic_energy": {"C#1": 0.9, "Ga#2": 0.09}, "moves_for_a_longest_of_1": {"C#1": "1.00 -0.04 -0.04", "Ga#2": "-0.13 0.00 0.00"}, "changes_of_bonds_with_those_moves": {"C#1–Ga#2": 1.13, "C#1–As#3": -0.42, "C#1–As#4": -0.3}, "direction_of_C#1's_move": "3° from a ⟨100⟩ direction", "isotopes_in_r²SCAN": [{"change": "¹³C in place of ¹²C at C#1", "wavenumber_cm⁻¹": 732, "shift_cm⁻¹": -26.9}], "by_method_with_64_sites_and_one_k_point_cm⁻¹": {"r²SCAN": 751, "HSE06": 762, "PBEsol": 728, "RPBE": 730}, "methods'_range_as_%_of_their_mean": 4.6}, {"r²SCAN_wavenumber_cm⁻¹": 746, "degeneracy": 1, "lies": "162% above the host's phonon bands", "shares_of_its_kinetic_energy": {"C#1": 0.92, "As#4": 0.04, "As#3": 0.04}, "moves_for_a_longest_of_1": {"C#1": "-0.06 -0.71 -0.71", "As#3": "-0.03 0.05 0.06", "As#4": "0.03 0.06 0.06"}, "changes_of_bonds_with_those_moves": {"C#1–As#3": -1.0, "C#1–As#4": 1.04}, "direction_of_C#1's_move": "3° from a ⟨110⟩ direction", "isotopes_in_r²SCAN": [{"change": "¹³C in place of ¹²C at C#1", "wavenumber_cm⁻¹": 720, "shift_cm⁻¹": -26.9}], "by_method_with_64_sites_and_one_k_point_cm⁻¹": {"r²SCAN": 761, "HSE06": 776, "PBEsol": 766, "RPBE": 763}, "methods'_range_as_%_of_their_mean": 1.9}], "light_atoms_in_r²SCAN": [{"atom": "C#1", "neighbours_Å": {"Ga#2": 1.886, "As#3": 1.919, "As#4": 1.92}, "principal_axes": [{"axis": "-0.99 0.07 0.08", "force_constant_eV/Å²": 23.1, "own_wavenumber_cm⁻¹": 723, "quartiles_cm⁻¹": [760, 760, 760]}, {"axis": "0.11 0.70 0.70", "force_constant_eV/Å²": 22.6, "own_wavenumber_cm⁻¹": 716, "quartiles_cm⁻¹": [750, 750, 750]}, {"axis": "0.00 -0.71 0.71", "force_constant_eV/Å²": 2.32, "own_wavenumber_cm⁻¹": 229, "quartiles_cm⁻¹": [220, 220, 260]}]}], "bonds_by_method_with_64_sites_and_one_k_point_Å": {"C#1–Ga#2": {"r²SCAN": 1.889, "HSE06": 1.887, "PBEsol": 1.888, "RPBE": 1.898}}, "host_crystal": {"primitive_cell_Å": ["2.8340 -2.8341 0.0000", "-2.8340 0.0000 -2.8340", "2.8340 2.8341 0.0000"], "supercell_matrices": {"64 sites": [[2, 4, 2], [2, 0, 2], [2, 0, -2]]}}, "run_times": ["r²SCAN relaxation, force constants and local modes, in VASP, in the small cell, on a 2×2×2 k-mesh (65 atoms): 4,890 s on 32 vCPUs (AMD EPYC).", "r²SCAN relaxation and displacements, in VASP, in the small cell (65 atoms): 1,188 s on 32 vCPUs (AMD EPYC).", "HSE06 relaxation and displacements, in VASP, in the small cell (65 atoms): 2,951 s on 32 vCPUs (AMD EPYC).", "PBEsol relaxation and displacements, in VASP, in the small cell (65 atoms): 394 s on 32 vCPUs (AMD EPYC).", "RPBE relaxation and displacements, in VASP, in the small cell (65 atoms): 690 s on 32 vCPUs (AMD EPYC).", "r²SCAN single point at another spin, in VASP, in the small cell (65 atoms): 96 s on 32 vCPUs (Intel Xeon)."]}